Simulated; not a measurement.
{"material": "P6₃/mmc RhTe(10-10) on Pm-3m BaSnO₃(110)", "family": "metals on semiconductors and insulators", "design": {"substrate": "BaSnO3", "film": "RhTe", "fit": 1}, "method": "One abrupt interface between two stoichiometric slabs in vacuum, at 0 K, with the film strained to the substrate. Indices are on the axes of each space group's standard setting. Each crystal was relaxed beforehand in r²SCAN+rVV10 in VASP. The learned potential PET-MAD ranked its faces and endings, and with D3 chose the arrangement, and but for magnetic metals and some other magnets set the film's thinning and inner displacements and each slab's far face, which DFT holds as they are. r²SCAN+rVV10 in our DFT code (PAW, 480 eV, dipole correction) relaxed up to 6 Å on each side of the interface, and the same atoms of each slab alone, for up to three pairs of endings. The values are those of the pair with the highest work of separation less the cost of its two cuts, which is the potential's less what the bare slabs gain in DFT. Band edges are those of the unstrained bulk crystals in HSE06, plus any spin–orbit shift from r²SCAN in VASP, lined up by the atoms' potentials in each slab's middle, and followed to the interface along any field there.", "check_against_measurements": {"summary": "The barriers were compared with published measurements on 249 pairs, whatever face was measured and with a pair's two barriers related by its measured gap, and were 0.45 eV off for electrons and 0.53 for holes (root mean square), with the largest misses on wide gaps. Their differences between two substrates under one metal beat predicting none, though for electrons only narrowly without the gaps of over 5 eV, but those between two metals on one substrate didn't: they were 0.44 eV off against 0.38, though 70% of those measured at 0.2 eV or more had the right sign. The works were compared with those of 62 pairs, mostly from liquid drops on ceramics or glass and then raised by 28% (the median by which the solid metals' calculated surface energies exceed their liquids' measured surface tensions), and were 0.76 J/m² too high on average, most of all on nitrides, SiC and diamond, and their differences were worse than predicting none (1.04 against 0.54 J/m²). The dipole is unchecked. Where two metals' barriers were calculated to differ by 0.65 eV or more, the measured difference was typically a third of that, so a ranking of metals is the calculation's, and may not hold in real contacts. The 25 electron barriers that were calculated at 0.6 eV or less, with 1.5 eV or more for holes, were 0.5 eV too low on average. About a fifth of the library was added after this comparison: most of its magnets, ordered alloys and semimetals, every crystal of over 24 atoms, and those with Pr, Nd or a noble gas. Eleven electron barriers with those metals, seven of them Cr's, were then 0.77 eV off, or 0.43 without Cr on BN, which was 2.2 eV too low. Three more were stopped unfinished.", "properties": {"electron barrier": {"bar": "missed, with an error in a change of substrate of 0.63 eV, against a bar of 0.40 and 1.31 for predicting no change", "least_change_taken_as_resolved": "0.65 eV"}, "hole barrier": {"bar": "missed, with an error in a change of substrate of 0.80 eV, against a bar of 0.40 and 1.71 for predicting no change", "least_change_taken_as_resolved": "0.8 eV"}}, "failed": {"a barrier's change between two metals on one substrate": "an error of 0.44 eV, against a bar of 0.40 and 0.38 for predicting no change", "work of separation": "an error in a change of 1.04 J/m², against a bar of 0.45 and 0.54 for predicting no change"}}, "known_limit": "Against measurements of liquid metals on crystals with a gap, this method's works of separation did worse than predicting no change. They are those of ideal, clean faces, and can be many times the measured ones, above all on diamond, SiC and nitrides.", "warnings": ["Nothing tests how far the two crystals would react in time, or whether this interface could be grown. Other faces, endings or oxygen contents can give very different values."], "caution": "Some of these results are doubtful; see the notes after them.", "substrate": {"formula": "BaSnO3", "space_group": "Pm-3m", "lattice_lengths_A": [4.123, 4.123, 4.123], "face": "(110)", "cells_in_the_ending": 1, "outer_planes_before_relaxing": "O, BaSnO at 1.5 Å, O₂ at 2.9 Å (the cut goes through a plane of O₂, and leaves it partly filled, with O)", "on_the_relaxed_bare_face": "each element's outermost atom lies at a depth of 0.0 Å for O, 1.0 Å for Ba and 1.2 Å for Sn", "hse06_gap_eV": 2.58, "r2scan_rvv10_gap_without_spin_orbit_coupling_eV": 1.63, "spin_orbit_coupling_included": true, "bare_ionisation_energy_eV": 7.59, "bare_electron_affinity_eV": 5.0}, "film": {"formula": "RhTe", "space_group": "P6_3/mmc", "lattice_lengths_A": [4.006, 4.006, 5.693], "face": "(10-10)", "cells_in_the_ending": 1, "outer_planes_before_relaxing": "Te, Rh₂ at 1.2 Å, Te at 2.3 Å", "on_the_relaxed_bare_face": "each element's outermost atom lies at a depth of 0.0 Å for Te and 1.2 Å for Rh", "note": "The lattice lengths are the unstrained crystal's, and the bare levels the strained film's.", "bare_work_function_eV": 4.79}, "fit": "1 cell of RhTe(10-10) on 1 of BaSnO₃(110), with [1-210] along [001], in 24.0 Å² and 51 atoms; the film is strained by +2.9% and +2.4% in the plane and −3.0% along its normal", "values": {"electron_barrier_eV": -0.28, "hole_barrier_eV": 2.86, "work_of_separation_J_per_m2": 0.81, "shortest_distance_across_A": 2.23, "interface_dipole_eV": 0.07}, "standard_errors": {"electron_barrier_eV": 0.28, "hole_barrier_eV": 0.28, "interface_dipole_eV": 0.28}, "definitions": {"electron_barrier_eV": "The substrate's conduction edge less the Fermi level.", "hole_barrier_eV": "The Fermi level less the substrate's valence edge.", "work_of_separation_J_per_m2": "The energy to part the interface into two relaxed slabs, with the film still strained.", "shortest_distance_across_A": "The shortest distance between an atom of the substrate and one of the film.", "interface_dipole_eV": "How far joining raises the film's levels against the substrate's, from where a common vacuum level puts them.", "standard_errors": "Rough allowances for tied endings, a field in a slab, charge in r²SCAN's bands or a semimetal's gap on the k-mesh. They aren't statistical, and leave out the method's own error."}, "search": ["the learned potential PET-MAD, with D3's dispersion, relaxed 32 placings, and has a work of separation of 0.91 J/m² for this one", "BaSnO₃ ends, before relaxing and in one cell of its face, in O, BaSnO at 1.5 Å, O₂ at 2.9 Å (the cut goes through a plane of O₂, and leaves it partly filled, with O)", "RhTe ends, before relaxing and in one cell of its face, in Te, Rh₂ at 1.2 Å, Te at 2.3 Å"], "other_endings": [], "bonding": "shortest distance across 2.23 Å (Rh–O, the film's atom first); contacts within 1.17 times their covalent radii and 0.7 Å of both atoms' shortest: Rh–O 4.2 per nm² at 2.23 Å, Te–Sn 4.2 per nm² at 3.01 Å, Te–Ba 4.2 per nm² at 3.48 Å, Rh–Ba 4.2 per nm² at 4.01 Å", "structure": {"cell_A": [[4.123, 0.0, 0.0], [0.0, 5.831, 0.0], [0.0, 0.0, 48.0]], "symbols": "O Ba Sn O O O Ba Sn O O O Ba Sn O O O Ba Sn O O O Ba Sn O O O Ba Sn O O O Ba Sn O O Te Rh Rh Te Te Rh Rh Te Te Rh Rh Te Te Rh Rh Te", "substrate_atoms": 35, "positions_from_the_learned_potential_A": [[2.06, 4.47, 7.35], [0.0, 5.68, 8.36], [2.06, 2.97, 8.6], [0.0, 2.62, 8.5], [2.06, 1.3, 9.8], [2.06, 4.23, 10.17], [4.12, 2.89, 11.48], [2.06, 5.83, 11.43], [4.12, 0.02, 11.43], [2.06, 4.37, 12.9], [2.06, 1.46, 12.9], [0.0, 0.0, 14.36], [2.06, 2.92, 14.36], [0.0, 2.92, 14.36], [2.06, 1.46, 15.82], [2.06, 4.37, 15.82], [0.0, 2.92, 17.28], [2.06, 0.0, 17.28], [0.0, 0.0, 17.28], [2.06, 4.37, 18.73], [2.06, 1.46, 18.73], [0.0, 0.0, 20.19], [2.06, 2.92, 20.19], [0.0, 2.92, 20.19], [2.06, 1.46, 21.65], [2.06, 4.37, 21.65], [4.12, 2.91, 23.03], [2.06, 5.83, 23.09], [0.0, 0.01, 23.15], [2.06, 4.31, 24.49], [2.07, 1.28, 24.76], [4.12, 5.67, 26.01], [2.07, 2.93, 25.95], [0.0, 2.81, 25.83], [2.19, 4.31, 27.39], [2.69, 5.37, 40.65], [0.64, 0.93, 39.48], [0.63, 3.97, 39.47], [2.69, 2.45, 38.61], [0.64, 5.37, 37.28], [2.7, 1.0, 36.29], [2.7, 3.91, 36.29], [0.64, 2.45, 35.17], [2.7, 5.37, 33.98], [0.64, 0.92, 32.61], [0.64, 3.86, 32.96], [2.7, 2.55, 31.86], [0.6, 5.0, 30.57], [2.68, 0.76, 30.06], [2.61, 3.62, 29.43], [0.62, 1.93, 28.74]], "relaxed_positions_A": [[2.06, 4.47, 7.35], [0.0, 5.68, 8.36], [2.06, 2.97, 8.6], [0.0, 2.62, 8.5], [2.06, 1.3, 9.8], [2.06, 4.23, 10.17], [4.12, 2.89, 11.48], [2.06, 5.83, 11.43], [4.12, 0.02, 11.43], [2.06, 4.37, 12.9], [2.06, 1.46, 12.9], [0.0, 0.0, 14.36], [2.06, 2.92, 14.36], [0.0, 2.92, 14.36], [2.06, 1.46, 15.82], [2.06, 4.37, 15.82], [0.0, 2.92, 17.28], [2.06, 0.0, 17.28], [0.0, 0.0, 17.28], [2.06, 4.37, 18.73], [2.06, 1.46, 18.73], [0.0, 0.0, 20.19], [2.06, 2.92, 20.19], [0.0, 2.92, 20.19], [2.06, 1.46, 21.65], [2.06, 4.37, 21.65], [4.12, 2.9, 23.09], [2.07, 5.83, 23.11], [0.0, 0.01, 23.11], [2.05, 4.34, 24.5], [2.09, 1.35, 24.68], [4.15, 5.71, 26.05], [2.08, 2.95, 25.98], [0.01, 2.83, 25.83], [2.28, 4.41, 27.38], [3.19, 5.32, 40.62], [1.14, 0.88, 39.45], [1.13, 3.92, 39.45], [3.2, 2.41, 38.59], [1.14, 5.32, 37.26], [3.2, 0.95, 36.26], [3.2, 3.86, 36.26], [1.14, 2.41, 35.15], [3.2, 5.32, 33.96], [1.15, 0.95, 32.78], [1.14, 3.86, 32.91], [3.2, 2.48, 31.77], [1.12, 5.09, 30.59], [3.2, 0.69, 29.87], [2.94, 3.65, 29.37], [1.16, 1.9, 28.64]], "largest_force_eV_per_A": 0.063}, "notes_on_the_results": {"warnings": ["BaSnO₃'s bare levels, and so the dipole, are those of its partly filled plane, and may be far from a real surface's. So may the line-up, where the crystals hardly bond.", "The Fermi level has reached r²SCAN's own conduction band, whose carriers hold it back, so the barriers are less sure. The edges are read just behind the relaxed atoms.", "A negative barrier's size isn't reliable, since the edges were corrected after the charge had settled, and the k-mesh misses the band's extremum. It means that there is little or no barrier, and that the other is about the gap."]}, "run_times": ["structure search with the learned potential PET-MAD and D3 (51 atoms): 174 s on 16 vCPUs (AMD EPYC).", "r²SCAN+rVV10 potentials and edges of a bulk crystal in our DFT code (5 atoms): 8 s on 16 vCPUs (AMD EPYC).", "HSE06 band edges of a bulk crystal in our DFT code (5 atoms): 6 s on 16 vCPUs (AMD EPYC).", "r²SCAN+rVV10 relaxation of a slab in our DFT code, 3 runs (16 to 51 atoms): 18 to 664 s each on 16 vCPUs (AMD EPYC, Intel Xeon).", "r²SCAN+rVV10 single point of a slab in our DFT code, 3 runs (16 to 51 atoms): 15 to 277 s each on 16 vCPUs (AMD EPYC, Intel Xeon)."]}